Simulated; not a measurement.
{"reaction": "HfCl4 + BH3 → HfHCl3 + BH2Cl", "what": "Exchange of ligands in the gas: Cl on Hf changes places with H on the B of BH3.", "about": "One reaction of two uncharged molecules in the gas. The first is a precursor for atomic layer or chemical vapour deposition, a fragment of one or the product of its earlier exchanges, and the other a co-reactant, etchant, by-product or radical that it may meet. Such reactions run where doses overlap, and are only analogues of those on a surface. The reaction was listed by rule, so the same pair may react faster in another way, and its molecules may never have been made. Each is taken as a monomer, though some, such as BH3 and many of Al's, dimerise. Formulas show which atoms are joined, and no multiple bonds.", "method": {"program": "PySCF 2.15.1, in Gaussian basis sets with density fitting. Elements beyond Kr have scalar-relativistic core potentials, and lighter ones no relativity.", "search": "The learned potential OrbMol-v2 searched each molecule's shapes, conformers and spins. It sought the path from random guesses with the bonds half made, and by drawing the free molecules together, and followed each saddle down on both sides. Isomers of one complex are taken to interconvert freely.", "structures": "The lowest few forms of each molecule and the lowest path's saddles were relaxed in ωB97X-D3(BJ), in def2-TZVP with def2-SVP on C and H. So were that path's intermediates, and the reactants' complex and the deepest one where the potential binds them by over 34 kJ/mol, in one whole spin. That functional also gave the harmonic vibrations (by finite differences), the dipoles, the Mayer bond orders and the Hirshfeld charges, whose free atoms are spherical, spin-restricted Hartree–Fock ones.", "energies": "Single points on those structures in def2-TZVPD, with no counterpoise correction. ωB97M-V is the main method, and each molecule has the spin that is lowest in it. Open shells are unrestricted, and so is a singlet saddle, pair's complex or molecule with a partly filled d shell, where ωB97X-D3(BJ) finds that lower. Those states were tested for stability only in that functional, from which the others start. The d⁰ molecules of Cr, Ru and Os were tested too, unless a doubt says otherwise, but are taken as open shells only where all four functionals prefer that by 8 kJ/mol or more, since exact exchange favours it. Other singlet molecules are restricted and untested. r²SCAN has no exact exchange, and usually puts barriers too low. Spin–orbit coupling is left out, but for the levels of free O, OH and halogen atoms, which are from separate first-order PBE0 runs in our DFT code.", "CCSD(T)": "On restricted Hartree–Fock orbitals with a frozen core, in def2-TZVPP, plus MP2's change on going to def2-QZVPP. It isn't extrapolated to a complete basis. Transition metals' outer s and p shells, and the d shells of Ga to Br and In to I, are correlated in these valence bases with no counterpoise correction, which overbinds their saddles and complexes (by up to 26 kJ/mol, or 39%, in a few tests in MP2).", "thermal_terms": "Ideal gases at 1 bar, of rigid rotors with unscaled harmonic vibrations, each in one conformer. The entropy of modes under about 100 cm⁻¹ is damped by Grimme's formula. All the methods share these terms.", "rates": "Transition-state theory from the free reactants over each saddle, with Eckart's tunnelling. That is in series with their meeting, as hard spheres 5 Å across, and with the products' parting, by detailed balance with such a meeting (or for a single product, with its falling apart at kT/h). They're forward rates, in the limit of high pressure, with any complex in a steady state. An error of 10 kJ/mol changes one eightfold at 300 °C. The shared entropies' error can be tenfold too, and isn't in the spread."}, "known_errors": ["Against measurements on small molecules, ωB97M-V missed three of our five marks. Its reaction enthalpies are off by 7 kJ/mol on average (8%) in 27 cases with no transition metal, which passed, and by 20 (24%) in 14 with one, which missed. Its 16 rates of abstraction are off threefold on average, which passed. Its 12 other rates are off twentyfold, and their changes between like cases by 106%, which missed. The worst are its only two of transition metals: Ti(NMe2)4 with NH3 is ten million times too slow, for no known reason, and Fe(CO)4 with H2, which changes spin, 20,000 times too fast. Its 20 activation energies are off by 7 kJ/mol (42%), which missed. In that order CCSD(T), which lacks that Ti case, is off by 6%, 16%, elevenfold, eightfold and 21%. Four more cases have no calculated rate. Nearly all the rates are of silanes and germanes, and none is of Mo, W, Ru, Rh or Ir, nor of an exchange between centres, a silylation, an addition to an oxo or a transfer of O.", "In 47 random cases with a rate, most of them small, a separate search from other random starts gave one over ten times higher in 1 (2%), by 300,000 times, and over ten times lower in 2.", "DFT refines only the potential's lowest saddle for a stage, unless that fails. "], "molecules": {"HfCl4": {"spin": "singlet", "reacting_bonds": ["Hf–Cl 2.31 Å, order 1.17"], "charges_e": ["Hf +0.66"], "dipole_D": 0.0, "symmetry_number": 12}, "BH3": {"spin": "singlet", "reacting_bonds": ["B–H 1.20 Å, order 0.98"], "charges_e": ["B +0.18"], "dipole_D": 0.0, "symmetry_number": 6}, "HfHCl3": {"spin": "singlet", "reacting_bonds": ["Hf–H 1.83 Å, order 0.98"], "charges_e": ["Hf +0.66"], "dipole_D": 0.1, "symmetry_number": 3}, "BH2Cl": {"spin": "singlet", "reacting_bonds": ["B–Cl 1.74 Å, order 1.32"], "charges_e": ["B +0.17"], "dipole_D": 0.64, "symmetry_number": 2}}, "reaction_enthalpy_at_298_K_kJ_mol": {"ωB97M-V": 96.1, "PW6B95-D3(BJ)": 98.0, "PBE0-D3(BJ)": 96.7, "r²SCAN-D4": 101.7, "CCSD(T)": 102.6, "range": "6.5 kJ/mol, 7% of their mean size", "signs": "agree"}, "of_which_zero_point_kJ_mol": 0.0, "reaction_entropy_at_298_K_J_mol_K": 27.7, "ωB97M-V_reaction_free_energy_at_1_bar_kJ_mol": {"100 °C": 85.5, "200 °C": 82.6, "300 °C": 79.6, "400 °C": 76.5}, "paths": [{"whole_spin": "singlet", "tries": 64, "path": "The lowest found. A lower one may exist.", "stages": [{"no_barrier": "On the potential the free reactants can fall together into an intermediate with both the old and the new bonds with no barrier. ωB97X-D3(BJ) single points at 23 places on that approach, from +1 to -95 kJ/mol over those molecules in their lowest spins, show none over 4 kJ/mol, though one between two of them wouldn't show, and that functional and basis tend to bind more than ωB97M-V does."}, {"no_barrier": "On the potential the free products can fall together into an intermediate with both the old and the new bonds with no barrier. ωB97X-D3(BJ) single points at 20 places on that approach, from +0 to -211 kJ/mol over those molecules in their lowest spins, show none over 4 kJ/mol, though one between two of them wouldn't show, and that functional and basis tend to bind more than ωB97M-V does."}], "lowest_complexes_found": [{"what": "an intermediate with both the old and the new bonds", "enthalpy_over_the_free_reactants_at_298_K_kJ_mol": {"ωB97M-V": -72.8, "PW6B95-D3(BJ)": -83.0, "PBE0-D3(BJ)": -87.1, "r²SCAN-D4": -80.9, "range": "14.3 kJ/mol, 18% of their mean size", "signs": "agree"}, "entropy_at_298_K_J_mol_K": -137.2, "parting": ["Hf–Cl 2.56 Å, order 0.53", "B–H 1.24 Å, order 0.71"], "forming": ["Hf–H 2.17 Å, order 0.25", "B–Cl 1.93 Å, order 0.79"], "other_bonds_between_the_two": ["Hf–B 2.41 Å, order 0.34", "Hf–H 2.17 Å, order 0.25"], "charge_on_the_first_reactants_atoms_e": 0.1}]}], "rates": {"no_saddle": "The methods enter only by the reaction's free energy, so their agreement says nothing of the rate's error.", "°C": [100, 200, 300, 400], "log10_rate_constant_cm3_per_molecule_and_s": {"ωB97M-V": [-21.4, -18.5, -16.6, -15.3], "PW6B95-D3(BJ)": [-21.7, -18.7, -16.8, -15.4], "PBE0-D3(BJ)": [-21.5, -18.6, -16.7, -15.3], "r²SCAN-D4": [-22.2, -19.1, -17.1, -15.7], "CCSD(T)": [-22.4, -19.2, -17.2, -15.8], "range": [1.0, 0.7, 0.6, 0.5]}, "ωB97M-V_log10_chance_per_collision": [-12.2, -9.4, -7.5, -6.2], "ωB97M-V_limited_at_300_°C_by": "the products' parting, so this is only a ceiling, and the need to line up can make the real rate far lower"}, "run_times": ["search over shapes, conformers and spins, with the learned potential OrbMol-v2, 4 runs (4 to 5 atoms): 12 to 17 s each on 4 vCPUs (AMD EPYC, Intel Xeon).", "ωB97X-D3(BJ) relaxations and vibrations, and single points in four functionals, in PySCF, 2 runs (5 atoms): 129 to 181 s each on 8 vCPUs (AMD EPYC).", "ωB97X-D3(BJ) relaxations and vibrations, and single points in four functionals, in PySCF, 2 runs (4 atoms): 14 to 18 s each on 4 vCPUs (AMD EPYC).", "search for a reaction's path, with the learned potential OrbMol-v2 (9 atoms): 190 s on 16 vCPUs (AMD EPYC).", "ωB97X-D3(BJ) single points along a path, in PySCF, 2 runs (9 atoms): 274 to 276 s each on 8 vCPUs (AMD EPYC).", "ωB97X-D3(BJ) relaxation of a complex, its vibrations, and single points in four functionals, in PySCF (9 atoms): 920 s on 8 vCPUs (AMD EPYC).", "CCSD(T) in a triple-zeta basis, and MP2 in that and a quadruple-zeta one, in PySCF, 2 runs (5 atoms): 132 to 256 s each on 8 vCPUs (AMD EPYC).", "CCSD(T) in a triple-zeta basis, and MP2 in that and a quadruple-zeta one, in PySCF, 2 runs (4 atoms): 5 to 42 s each on 4 vCPUs (AMD EPYC)."]}